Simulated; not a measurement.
{"series": "On bare CoO(100), one Co atom takes 2 Cl and then one PMe₃ after another", "what_changes": "their number", "about": "These values are gathered from the members' own records, and the series may have further members that aren't given here. A pair of members is compared in the methods that have both. The methods disagree on it if two put it in opposite orders, each by more than any stated margin, and it's otherwise too close to tell if one is within that margin. Signs are counted likewise. A percentage is null where the mean size is within the margin. Agreement between methods doesn't show that they're right.", "quantities": [{"quantity": "the energy to take up the last ligand, in eV", "methods_and_checks": ["A model of a step in thermal atomic layer etching. Materials and reagents are varied systematically, so this pair needn't be a known or workable etch. Each value is the energy of its equation's right side less the left, so a large positive one is a very unfavourable step. What isn't in square brackets is a gas. Each gas is the one written molecule, though some would condense or form dimers, as those of Al and Ga do strongly. Plane-wave PAW DFT, with no zero-point terms. Learned potentials proposed the structures, r²SCAN+rVV10 converged them, and any other method is a single point on those. RPBE has no dispersion term, so can put a state that dispersion binds, as it does a large adsorbed molecule, far too high. This sort of step hasn't been checked against measurements on surfaces. With two or more ligands on the atom, one search alone can miss a far lower form. "], "members": [{"member": "1", "note": "[Co with 2 Cl, 2 H] + PMe₃ → [Co with 2 Cl and 1 PMe₃, 2 H]. PMe₃ is trimethylphosphine. HSE06-D3(BJ) and rev-vdW-DF2 are less sure here. Its own record lists a doubt.", "r²SCAN+rVV10": -1.46, "HSE06-D3(BJ)": -1.12, "rev-vdW-DF2": -1.53, "RPBE": -0.45}, {"member": "2", "note": "[Co with 2 Cl and 1 PMe₃, 2 H] + PMe₃ → [Co with 2 Cl and 2 PMe₃, 2 H]. With 2 Cl and 2 PMe₃, a form with a ligand on a neighbouring atom may lie lower. With 2 Cl and 2 PMe₃, the Co atom has moved 3.2 Å from its site, and is already partly removed. PMe₃ is trimethylphosphine. HSE06-D3(BJ) and rev-vdW-DF2 are less sure here. Its own record lists a doubt.", "r²SCAN+rVV10": -0.75, "HSE06-D3(BJ)": -0.71, "rev-vdW-DF2": -0.78, "RPBE": 0.11}], "agreement": {"margin": 0.03, "all methods but RPBE": {"on_each_member's_sign": {"agree": 2, "disagree": 0}, "on_each_pair's_order": {"agree": 1, "disagree": 0}}, "all methods": {"on_each_member's_sign": {"agree": 1, "disagree": 1}, "on_each_pair's_order": {"agree": 1, "disagree": 0}}, "HSE06-D3(BJ) against r²SCAN+rVV10": {"on_each_member's_sign": {"agree": 2, "disagree": 0}, "on_each_pair's_order": {"agree": 1, "disagree": 0}, "mean_difference": 0.19, "mean_absolute_difference_as_percent_of_the_mean_size": 17.2, "mean_absolute_difference_in_changes_between_members_as_percent_of_their_mean_size": 42.3}, "rev-vdW-DF2 against r²SCAN+rVV10": {"on_each_member's_sign": {"agree": 2, "disagree": 0}, "on_each_pair's_order": {"agree": 1, "disagree": 0}, "mean_difference": -0.05, "mean_absolute_difference_as_percent_of_the_mean_size": 4.5, "mean_absolute_difference_in_changes_between_members_as_percent_of_their_mean_size": 5.6}, "RPBE against r²SCAN+rVV10": {"on_each_member's_sign": {"agree": 1, "disagree": 1}, "on_each_pair's_order": {"agree": 1, "disagree": 0}, "mean_difference": 0.935, "mean_absolute_difference_as_percent_of_the_mean_size": 84.6, "mean_absolute_difference_in_changes_between_members_as_percent_of_their_mean_size": 21.1}}}, {"quantity": "the energy for the atom to leave with its ligands, in eV", "methods_and_checks": ["A model of a step in thermal atomic layer etching. Materials and reagents are varied systematically, so this pair needn't be a known or workable etch. Each value is the energy of its equation's right side less the left, so a large positive one is a very unfavourable step. What isn't in square brackets is a gas. Each gas is the one written molecule, though some would condense or form dimers, as those of Al and Ga do strongly. Plane-wave PAW DFT, with no zero-point terms. Learned potentials proposed the structures, r²SCAN+rVV10 converged them, and any other method is a single point on those. RPBE has no dispersion term, so can put a state that dispersion binds, as it does a large adsorbed molecule, far too high. This sort of step hasn't been checked against measurements on surfaces. With two or more ligands on the atom, one search alone can miss a far lower form. "], "members": [{"member": "1", "note": "[Co with 2 Cl and 1 PMe₃, 2 H] → [vacancy, 2 H] + CoCl₂(PMe₃). In r²SCAN+rVV10 another spin of CoCl₂(PMe₃) lies within 0.3 eV, which the other methods didn't calculate and may prefer. HSE06-D3(BJ) and rev-vdW-DF2 are less sure here. Its own record lists a doubt.", "r²SCAN+rVV10": 3.24, "HSE06-D3(BJ)": 3.14, "rev-vdW-DF2": 2.96, "RPBE": 0.96}, {"member": "2", "note": "[Co with 2 Cl and 2 PMe₃, 2 H] → [vacancy, 2 H] + CoCl₂(PMe₃)₂. With 2 Cl and 2 PMe₃, a form with a ligand on a neighbouring atom may lie lower. With 2 Cl and 2 PMe₃, the Co atom has moved 3.2 Å from its site, and is already partly removed. In r²SCAN+rVV10 another spin of CoCl₂(PMe₃)₂ lies within 0.3 eV, which the other methods didn't calculate and may prefer. HSE06-D3(BJ) and rev-vdW-DF2 are less sure here. Its own record lists a doubt.", "r²SCAN+rVV10": 2.51, "HSE06-D3(BJ)": 2.48, "rev-vdW-DF2": 2.35, "RPBE": -0.12}], "agreement": {"margin": 0.03, "all methods but RPBE": {"on_each_member's_sign": {"agree": 2, "disagree": 0}, "on_each_pair's_order": {"agree": 1, "disagree": 0}}, "all methods": {"on_each_member's_sign": {"agree": 1, "disagree": 1}, "on_each_pair's_order": {"agree": 1, "disagree": 0}}, "HSE06-D3(BJ) against r²SCAN+rVV10": {"on_each_member's_sign": {"agree": 2, "disagree": 0}, "on_each_pair's_order": {"agree": 1, "disagree": 0}, "mean_difference": -0.065, "mean_absolute_difference_as_percent_of_the_mean_size": 2.3, "mean_absolute_difference_in_changes_between_members_as_percent_of_their_mean_size": 9.6}, "rev-vdW-DF2 against r²SCAN+rVV10": {"on_each_member's_sign": {"agree": 2, "disagree": 0}, "on_each_pair's_order": {"agree": 1, "disagree": 0}, "mean_difference": -0.22, "mean_absolute_difference_as_percent_of_the_mean_size": 7.7, "mean_absolute_difference_in_changes_between_members_as_percent_of_their_mean_size": 16.4}, "RPBE against r²SCAN+rVV10": {"on_each_member's_sign": {"agree": 1, "disagree": 1}, "on_each_pair's_order": {"agree": 1, "disagree": 0}, "mean_difference": -2.46, "mean_absolute_difference_as_percent_of_the_mean_size": 85.4, "mean_absolute_difference_in_changes_between_members_as_percent_of_their_mean_size": 47.9}}}, {"quantity": "the energy of the whole removal from this site, in eV", "methods_and_checks": ["A model of a step in thermal atomic layer etching. Materials and reagents are varied systematically, so this pair needn't be a known or workable etch. Each value is the energy of its equation's right side less the left, so a large positive one is a very unfavourable step. What isn't in square brackets is a gas. Each gas is the one written molecule, though some would condense or form dimers, as those of Al and Ga do strongly. Plane-wave PAW DFT, with no zero-point terms. Learned potentials proposed the structures, r²SCAN+rVV10 converged them, and any other method is a single point on those. RPBE has no dispersion term, so can put a state that dispersion binds, as it does a large adsorbed molecule, far too high. This sort of step hasn't been checked against measurements on surfaces. With two or more ligands on the atom, one search alone can miss a far lower form. "], "members": [{"member": "1", "note": "[surface] + 2 HCl + PMe₃ → [vacancy, 2 H] + CoCl₂(PMe₃). In r²SCAN+rVV10 another spin of CoCl₂(PMe₃) lies within 0.3 eV, which the other methods didn't calculate and may prefer. HSE06-D3(BJ) and rev-vdW-DF2 are less sure here. Its own record lists a doubt.", "r²SCAN+rVV10": -1.46, "HSE06-D3(BJ)": -1.17, "rev-vdW-DF2": -2.01, "RPBE": -1.82}, {"member": "2", "note": "[surface] + 2 HCl + 2 PMe₃ → [vacancy, 2 H] + CoCl₂(PMe₃)₂. In r²SCAN+rVV10 another spin of CoCl₂(PMe₃)₂ lies within 0.3 eV, which the other methods didn't calculate and may prefer. HSE06-D3(BJ) and rev-vdW-DF2 are less sure here. Its own record lists a doubt.", "r²SCAN+rVV10": -2.94, "HSE06-D3(BJ)": -2.54, "rev-vdW-DF2": -3.4, "RPBE": -2.79}], "agreement": {"margin": 0.03, "all methods but RPBE": {"on_each_member's_sign": {"agree": 2, "disagree": 0}, "on_each_pair's_order": {"agree": 1, "disagree": 0}}, "all methods": {"on_each_member's_sign": {"agree": 2, "disagree": 0}, "on_each_pair's_order": {"agree": 1, "disagree": 0}}, "HSE06-D3(BJ) against r²SCAN+rVV10": {"on_each_member's_sign": {"agree": 2, "disagree": 0}, "on_each_pair's_order": {"agree": 1, "disagree": 0}, "mean_difference": 0.345, "mean_absolute_difference_as_percent_of_the_mean_size": 15.7, "mean_absolute_difference_in_changes_between_members_as_percent_of_their_mean_size": 7.4}, "rev-vdW-DF2 against r²SCAN+rVV10": {"on_each_member's_sign": {"agree": 2, "disagree": 0}, "on_each_pair's_order": {"agree": 1, "disagree": 0}, "mean_difference": -0.505, "mean_absolute_difference_as_percent_of_the_mean_size": 23.0, "mean_absolute_difference_in_changes_between_members_as_percent_of_their_mean_size": 6.1}, "RPBE against r²SCAN+rVV10": {"on_each_member's_sign": {"agree": 2, "disagree": 0}, "on_each_pair's_order": {"agree": 1, "disagree": 0}, "mean_difference": -0.105, "mean_absolute_difference_as_percent_of_the_mean_size": 11.6, "mean_absolute_difference_in_changes_between_members_as_percent_of_their_mean_size": 34.5}}}, {"quantity": "the energy of the whole removal from the bulk crystal, in eV", "methods_and_checks": ["A model of a step in thermal atomic layer etching. Materials and reagents are varied systematically, so this pair needn't be a known or workable etch. Each value is the energy of its equation's right side less the left, so a large positive one is a very unfavourable step. What isn't in square brackets is a gas. Each gas is the one written molecule, though some would condense or form dimers, as those of Al and Ga do strongly. Plane-wave PAW DFT, with no zero-point terms. Learned potentials proposed the structures, r²SCAN+rVV10 converged them, and any other method is a single point on those. RPBE has no dispersion term, so can put a state that dispersion binds, as it does a large adsorbed molecule, far too high. This sort of step hasn't been checked against measurements on surfaces. With two or more ligands on the atom, one search alone can miss a far lower form. "], "members": [{"member": "1", "note": "[Co's share of the crystal] + 2 HCl + PMe₃ → CoCl₂(PMe₃) + H₂O. In r²SCAN+rVV10 another spin of CoCl₂(PMe₃) lies within 0.3 eV, which the other methods didn't calculate and may prefer. Its own record lists a doubt.", "r²SCAN+rVV10": -0.8, "HSE06-D3(BJ)": -0.87, "rev-vdW-DF2": -1.01, "RPBE": -1.62}, {"member": "2", "note": "[Co's share of the crystal] + 2 HCl + 2 PMe₃ → CoCl₂(PMe₃)₂ + H₂O. In r²SCAN+rVV10 another spin of CoCl₂(PMe₃)₂ lies within 0.3 eV, which the other methods didn't calculate and may prefer. Its own record lists a doubt.", "r²SCAN+rVV10": -2.28, "HSE06-D3(BJ)": -2.24, "rev-vdW-DF2": -2.4, "RPBE": -2.6}], "agreement": {"margin": 0.03, "all methods but RPBE": {"on_each_member's_sign": {"agree": 2, "disagree": 0}, "on_each_pair's_order": {"agree": 1, "disagree": 0}}, "all methods": {"on_each_member's_sign": {"agree": 2, "disagree": 0}, "on_each_pair's_order": {"agree": 1, "disagree": 0}}, "HSE06-D3(BJ) against r²SCAN+rVV10": {"on_each_member's_sign": {"agree": 2, "disagree": 0}, "on_each_pair's_order": {"agree": 1, "disagree": 0}, "mean_difference": -0.015, "mean_absolute_difference_as_percent_of_the_mean_size": 3.6, "mean_absolute_difference_in_changes_between_members_as_percent_of_their_mean_size": 7.4}, "rev-vdW-DF2 against r²SCAN+rVV10": {"on_each_member's_sign": {"agree": 2, "disagree": 0}, "on_each_pair's_order": {"agree": 1, "disagree": 0}, "mean_difference": -0.165, "mean_absolute_difference_as_percent_of_the_mean_size": 10.7, "mean_absolute_difference_in_changes_between_members_as_percent_of_their_mean_size": 6.1}, "RPBE against r²SCAN+rVV10": {"on_each_member's_sign": {"agree": 2, "disagree": 0}, "on_each_pair's_order": {"agree": 1, "disagree": 0}, "mean_difference": -0.57, "mean_absolute_difference_as_percent_of_the_mean_size": 37.0, "mean_absolute_difference_in_changes_between_members_as_percent_of_their_mean_size": 33.8}}}]}